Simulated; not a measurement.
{"formula": "Eu2RhH7", "space_group": "C2/c", "property": "magnetic ground state among collinear orders", "method": {"name": "r²SCAN", "program": "dft", "known_error": "On compounds whose moments are Eu's in our tests, it told rightly whether a magnet has a net moment or is an antiferromagnet in 40 of 65, gave a net moment to 25 of the 51 antiferromagnets, and gave moments to all 6 that have no magnetic order. Its competing phases and elements may have used any of our builds. Put on one zero, their energies agreed within 0.13 meV per atom in nine of ten, but about one magnetic run in fifty ended in another state."}, "notes": ["The moments are spins alone, and a site's is that within a sphere whose radius is about 0.4 of its atom's shortest bond.", "A label such as Eu1 counts that element's sites, in the structure's order.", "The polarisation is averaged over about 0.1 eV.", "r²SCAN can make the volume of a compound of divalent Eu 5% too small.", "r²SCAN can choose the wrong magnetic order in a metal."], "caution": "Some of these results are doubtful; see the notes after them.", "values": {"magnetic_order": "ferromagnetic", "kind_of_order_is_decided_in_this_method": true, "net_moment_μB_per_formula_unit": 14.0, "magnetisation_T": 1.46, "site_moments_μB": {"Eu1": 6.64, "Eu2": 6.61, "Rh": 0.06}, "spin_polarisation_at_fermi_level_percent": 100, "whole_band_gap_of_the_insulating_spin_eV": 3.2, "list_of_orders": [{"order": "parallel spins", "energy_meV_per_magnetic_atom": 0}, {"order": "spins opposed in none of the Eu1–Eu2 pairs at 3.86 Å, all of the Eu2–Eu2 pairs at 3.94 Å, all of the Eu1–Eu2 pairs at 3.97 Å, none at 4.16 Å and none of the Eu2–Eu2 pairs at 4.35 Å", "energy_meV_per_magnetic_atom": 9.7}, {"order": "spins opposed in none of the Eu1–Eu2 pairs at 3.86 Å, all of the Eu2–Eu2 pairs at 3.94 Å, none of the Eu1–Eu2 pairs at 3.97 Å, half at 4.16 Å and all of the Eu2–Eu2 pairs at 4.35 Å", "energy_meV_per_magnetic_atom": 12.7}, {"order": "spins opposed in all of the Eu1–Eu2 pairs at 3.86 Å, none of the Eu2–Eu2 pairs at 3.94 Å, none of the Eu1–Eu2 pairs at 3.97 Å, half at 4.16 Å and all of the Eu2–Eu2 pairs at 4.35 Å", "energy_meV_per_magnetic_atom": 16.2}]}, "structure": {"cell": {"a": 13.265, "b": 9.396, "c": 7.865, "beta": 114.11}, "sites": [["Eu", "8f", 0.0958, 0.17, 0.0269], ["Eu", "8f", 0.1406, 0.4294, 0.473], ["Rh", "8f", 0.1698, 0.1469, 0.6958], ["H", "8f", 0.0536, 0.4014, 0.128], ["H", "8f", 0.077, 0.0414, 0.7195], ["H", "8f", 0.0968, 0.1517, 0.4655], ["H", "8f", 0.0995, 0.2895, 0.7227], ["H", "8f", 0.2344, 0.2511, 0.329], ["H", "8f", 0.2391, 0.0046, 0.681], ["H", "8f", 0.2469, 0.1428, 0.923]], "relaxed_in": "r²SCAN", "starting_structure": "a guess, made by putting other elements into another crystal's structure, and relaxing or resizing it with learned potentials"}, "ground_state": {"method": "r²SCAN", "program": "dft", "energy_above_hull_meV_per_atom": 0}, "notes_on_the_results": {"notes": ["By their coarse meshes of k-points, the list's energies can be several meV off.", "This is the lowest state found from 16 collinear starts. The list's distances and energies, per Eu, are from rougher runs with fewer k-points, on the structure relaxed from parallel spins. With the full k-points, and relaxed only where that promised a gain, the best other state lies 9.7 meV per Eu higher. The list leaves out further states, from +13.1 up.", "It is a half-metal, with its gap in the minority spin. r²SCAN puts europium's filled 4f states too high, which often closes a gap, and then makes its magnetic order and spin polarisation unreliable. In that functional the crystal's electrons nearly fill whole bands, so the real one may well be a semiconductor."]}}